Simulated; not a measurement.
{"formula": "Sr4Ga2O7", "space_group": "P2_1/c", "property": "elastic stiffness", "method": {"name": "r²SCAN, from the stresses under strains of about 1% with the atoms relaxed, at 0 K", "program": "dft", "known_error": "In our tests of r²SCAN on semiconductors and insulators without moments, the bulk modulus was typically 6% from the measured one (167 crystals), and the shear modulus 4%, mostly too high (57)."}, "notes": ["The constants are the independent ones, in Voigt's notation, with x along a and y in the plane of a and b.", "The first three moduli are a polycrystal's, as Hill's means of Reuss's and Voigt's bounds, and they give the sound speeds and the Debye temperature. The hydrostatic bulk modulus is a single crystal's, in the limit of zero pressure. The minimum conductivity is Cahill's estimate of what vibrations alone would carry in the same solid fully disordered, at high temperature, and isn't the crystal's.", "An elastically stable crystal can still have unstable vibrations.", "The remaining notes are on the crystal's structure and ground state.", "The gap in r²SCAN is typically 20 to 30% too narrow, by our tests."], "values": {"bulk_modulus_GPa": 75.3, "shear_modulus_GPa": 39.2, "young_modulus_GPa": 100, "poisson_ratio": 0.28, "elastically_stable": true, "elastic_constants_GPa": {"C11": 107, "C12": 62.4, "C13": 47.0, "C22": 165, "C23": 47.3, "C33": 110, "C44": 30.1, "C55": 46.0, "C66": 51.0, "C15": -1.8, "C25": -4.1, "C35": -7.4, "C46": -1.0}, "density_g_per_cm3": 4.99, "hydrostatic_bulk_modulus_GPa": 73.4, "bulk_modulus_bounds_GPa": [73.4, 77.3], "shear_modulus_bounds_GPa": [37.9, 40.5], "universal_anisotropy_index": 0.4, "bulk_over_shear_modulus": 1.92, "young_moduli_along_x_y_z_GPa": [74.6, 124, 85.7], "linear_compressibilities_along_x_y_z_per_TPa": [5.42, 2.37, 5.84], "longitudinal_sound_speed_km_per_s": 5.06, "transverse_sound_speed_km_per_s": 2.8, "mean_sound_speed_km_per_s": 3.12, "debye_temperature_K": 373, "minimum_lattice_thermal_conductivity_W_per_m_K": 0.96}, "structure": {"cell": {"a": 16.947, "b": 10.21, "c": 7.01, "beta": 97.86}, "sites": [["Sr", "4e", 0.0888, 0.2074, 0.994], ["Sr", "4e", 0.0922, 0.5671, 0.1493], ["Sr", "4e", 0.242, 0.7139, 0.4609], ["Sr", "4e", 0.2523, 0.0475, 0.2935], ["Sr", "4e", 0.407, 0.2333, 0.0445], ["Sr", "4e", 0.4161, 0.6057, 0.148], ["Ga", "4e", 0.0685, 0.57, 0.7072], ["Ga", "4e", 0.268, 0.0629, 0.7991], ["Ga", "4e", 0.4115, 0.5759, 0.6855], ["O", "2a", 0, 0, 0], ["O", "4e", 0.0098, 0.1391, 0.6588], ["O", "4e", 0.1104, 0.0817, 0.3291], ["O", "4e", 0.1415, 0.6987, 0.6935], ["O", "4e", 0.1851, 0.0335, 0.937], ["O", "4e", 0.2523, 0.5616, 0.1076], ["O", "4e", 0.2925, 0.2269, 0.731], ["O", "4e", 0.336, 0.6797, 0.7769], ["O", "4e", 0.3622, 0.5057, 0.4502], ["O", "4e", 0.4254, 0.062, 0.3567], ["O", "4e", 0.4962, 0.681, 0.6708]], "relaxed_in": "r²SCAN", "starting_structure": "a guess, made by putting other elements into another crystal's structure, and relaxing or resizing it with learned potentials"}, "ground_state": {"method": "r²SCAN", "program": "dft", "energy_above_hull_meV_per_atom": 0, "magnetic_order": "none"}, "run_times": {"this_property": ["r²SCAN relaxation in a fixed cell for the elastic constants, 9 runs (78 atoms, 16 k-points): from 34 s (3 steps) to 3.2 min (6 steps) on 16 vCPUs, summing to 16 min."]}}